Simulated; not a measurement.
{"series": "The 180° wall on (010), with the tetragonal pattern reversed and the polar layers in register, which is locally Pbca, moving so that the threefold oxygens pass through the cations' plane, into the next tetrahedron along c, in HfO₂, with a vacancy of O, neutral, at (0.25, 0.25, 0.25) of the non-polar parent's cell", "what_changes": "the biaxial strain", "about": "These values are gathered from the members' own records, and the series may have further members that aren't given here. A pair of members is compared in the methods that have both. The methods disagree on it if two put it in opposite orders, each by more than any stated margin, and it's otherwise too close to tell if one is within that margin. Signs are counted likewise. A percentage is null where the mean size is within the margin. Agreement between methods doesn't show that they're right.", "quantities": [{"quantity": "the defect's binding energy to the wall, in eV", "methods_and_checks": ["Plane-wave PAW DFT at 0 K in the DFT code. The structures are r²SCAN+rVV10's, and the other methods are single points on those, scaled to their own lattices. No measured binding energy was found. In cells of 1.5 to 2.25 times the area, those of 54 cases in wurtzites changed on average by 7% of their mean size (one more took another form), three in PbTiO₃ by 27% and nine in HfO₂ by 23%."], "members": [{"member": "0%", "PBEsol": 0.012, "LDA": 0.013, "HSE06": 0.007}, {"member": "+1%", "r²SCAN": 0.007, "PBEsol": 0.015, "LDA": 0.014, "HSE06": 0.007}]}, {"quantity": "the barrier of the step through the defect, as the mean of its two directions, less the clean wall's, in eV", "methods_and_checks": ["Plane-wave PAW DFT at 0 K in the DFT code. The structures are r²SCAN+rVV10's, and the other methods are single points on those, scaled to their own lattices. These barriers are for a periodic cell, and none has been checked against a measurement. In AlN eight defects' effects on one changed by 100% of their mean size, on average, in a cell of twice the area."], "members": [{"member": "0%", "r²SCAN+rVV10": 0.041, "r²SCAN": 0.044, "PBEsol": 0.033, "LDA": 0.03, "HSE06": 0.041}, {"member": "+1%", "r²SCAN+rVV10": 0.038, "r²SCAN": 0.04, "PBEsol": 0.029, "LDA": 0.027, "HSE06": 0.037}], "agreement": {"margin": 0.02, "all methods": {"on_each_member's_sign": {"agree": 2, "disagree": 0}, "on_each_pair's_order": {"agree": 0, "disagree": 0, "too_close_to_tell": 1}}, "r²SCAN against r²SCAN+rVV10": {"on_each_member's_sign": {"agree": 2, "disagree": 0}, "on_each_pair's_order": {"agree": 0, "disagree": 0, "too_close_to_tell": 1}, "mean_difference": 0.0025, "mean_absolute_difference_as_percent_of_the_mean_size": 6.3, "mean_absolute_difference_in_changes_between_members_as_percent_of_their_mean_size": null}, "PBEsol against r²SCAN+rVV10": {"on_each_member's_sign": {"agree": 2, "disagree": 0}, "on_each_pair's_order": {"agree": 0, "disagree": 0, "too_close_to_tell": 1}, "mean_difference": -0.0085, "mean_absolute_difference_as_percent_of_the_mean_size": 21.5, "mean_absolute_difference_in_changes_between_members_as_percent_of_their_mean_size": null}, "LDA against r²SCAN+rVV10": {"on_each_member's_sign": {"agree": 2, "disagree": 0}, "on_each_pair's_order": {"agree": 0, "disagree": 0, "too_close_to_tell": 1}, "mean_difference": -0.011, "mean_absolute_difference_as_percent_of_the_mean_size": 27.8, "mean_absolute_difference_in_changes_between_members_as_percent_of_their_mean_size": null}, "HSE06 against r²SCAN+rVV10": {"on_each_member's_sign": {"agree": 2, "disagree": 0}, "on_each_pair's_order": {"agree": 0, "disagree": 0, "too_close_to_tell": 1}, "mean_difference": -0.0005, "mean_absolute_difference_as_percent_of_the_mean_size": 1.3, "mean_absolute_difference_in_changes_between_members_as_percent_of_their_mean_size": null}}}, {"quantity": "the highest climb to pass the defect, in the harder direction, less the clean wall's barrier, in eV", "methods_and_checks": ["Plane-wave PAW DFT at 0 K in the DFT code. The structures are r²SCAN+rVV10's, and the other methods are single points on those, scaled to their own lattices. These barriers are for a periodic cell, and none has been checked against a measurement. In AlN eight defects' effects on one changed by 100% of their mean size, on average, in a cell of twice the area."], "members": [{"member": "0%", "r²SCAN+rVV10": 0.047, "r²SCAN": 0.05, "PBEsol": 0.038, "LDA": 0.036, "HSE06": 0.047}, {"member": "+1%", "r²SCAN+rVV10": 0.042, "r²SCAN": 0.043, "PBEsol": 0.035, "LDA": 0.032, "HSE06": 0.039}], "agreement": {"margin": 0.02, "all methods": {"on_each_member's_sign": {"agree": 2, "disagree": 0}, "on_each_pair's_order": {"agree": 0, "disagree": 0, "too_close_to_tell": 1}}, "r²SCAN against r²SCAN+rVV10": {"on_each_member's_sign": {"agree": 2, "disagree": 0}, "on_each_pair's_order": {"agree": 0, "disagree": 0, "too_close_to_tell": 1}, "mean_difference": 0.002, "mean_absolute_difference_as_percent_of_the_mean_size": 4.5, "mean_absolute_difference_in_changes_between_members_as_percent_of_their_mean_size": null}, "PBEsol against r²SCAN+rVV10": {"on_each_member's_sign": {"agree": 2, "disagree": 0}, "on_each_pair's_order": {"agree": 0, "disagree": 0, "too_close_to_tell": 1}, "mean_difference": -0.008, "mean_absolute_difference_as_percent_of_the_mean_size": 18.0, "mean_absolute_difference_in_changes_between_members_as_percent_of_their_mean_size": null}, "LDA against r²SCAN+rVV10": {"on_each_member's_sign": {"agree": 2, "disagree": 0}, "on_each_pair's_order": {"agree": 0, "disagree": 0, "too_close_to_tell": 1}, "mean_difference": -0.0105, "mean_absolute_difference_as_percent_of_the_mean_size": 23.6, "mean_absolute_difference_in_changes_between_members_as_percent_of_their_mean_size": null}, "HSE06 against r²SCAN+rVV10": {"on_each_member's_sign": {"agree": 2, "disagree": 0}, "on_each_pair's_order": {"agree": 0, "disagree": 0, "too_close_to_tell": 1}, "mean_difference": -0.0015, "mean_absolute_difference_as_percent_of_the_mean_size": 3.4, "mean_absolute_difference_in_changes_between_members_as_percent_of_their_mean_size": null}}}]}